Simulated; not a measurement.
{"material": "Pnma NdGaO₃(100) on Fm-3m CaF₂(110)", "family": "junctions of semiconductors and insulators", "design": {"substrate": "CaF2", "film": "NdGaO3", "fit": 1}, "method": "One abrupt interface between two stoichiometric slabs in vacuum, at 0 K, with the film strained to the substrate. Indices are on the axes of each space group's standard setting. Each crystal was relaxed beforehand in r²SCAN+rVV10 in VASP. The learned potential PET-MAD ranked its faces and endings, and with D3 chose the arrangement, and but for magnetic metals and some other magnets set the film's thinning and inner displacements and each slab's far face, which DFT holds as they are. r²SCAN+rVV10 in our DFT code (PAW, 480 eV, dipole correction) relaxed up to 6 Å on each side of the interface, and the same atoms of each slab alone, for up to three pairs of endings. The values are those of the pair with the highest work of separation less the cost of its two cuts, which is the potential's less what the bare slabs gain in DFT. Band edges are those of the unstrained bulk crystals in HSE06, plus any spin–orbit shift from r²SCAN in VASP, lined up by the atoms' potentials in each slab's middle, and followed to the interface along any field there.", "check_against_measurements": {"summary": "The valence offsets were compared with published measurements on 103 pairs, whatever face was measured, and the conduction offsets on 40, many of them derived from measured gaps. They were 0.91 and 0.93 eV off (root mean square). Half of the valence offsets were within 0.38 eV, but 19 missed by over 1 eV, and the worst by 3.9 eV. Sorted afterwards, those with a face that is said to be made neutral by a partly filled plane, or with a warning of a field, did no better than predicting no change, and those with a gap of over 6 eV were about 1.2 eV off. The work and the dipole are unchecked. About a fifth of the library was added after this comparison: most of its magnets, ordered alloys and semimetals, every crystal of over 24 atoms, and those with Pr, Nd or a noble gas.", "properties": {"valence offset": {"bar": "missed, with a mean error in a change of 0.92 eV, against a bar of 0.35 and 1.76 for predicting no change", "least_change_taken_as_resolved": "0.95 eV"}, "conduction offset": {"bar": "missed, with a mean error in a change of 0.70 eV, against a bar of 0.35 and 1.42 for predicting no change", "least_change_taken_as_resolved": "0.95 eV"}}}, "known_limit": "Our DFT code often warns that a k-mesh, which is shifted off Γ, lacks the crystal's symmetry. For 107 bulk crystals with that warning, the HSE06 gaps were within 0.1 eV of VASP's. Its effect on the slabs is untested.", "warnings": ["The 4f electrons of Nd are held in the core, as for a trivalent atom, by pslibrary's PAW files with an added f projector that was set by agreement with VASP.", "In real NdGaO₃, 4f levels can lie inside this gap, which may then be narrower by half an eV or more, and neither code has them.", "Nothing tests how far the two crystals would react in time, or whether this interface could be grown. Other faces, endings or oxygen contents can give very different values."], "substrate": {"formula": "CaF2", "space_group": "Fm-3m", "lattice_lengths_A": [5.427, 5.427, 5.427], "face": "(110)", "cells_in_the_ending": 1, "outer_planes_before_relaxing": "CaF₂, CaF₂ at 1.9 Å", "on_the_relaxed_bare_face": "each element's outermost atom lies at a depth of 0.0 Å for F and 0.2 Å for Ca", "hse06_gap_eV": 9.49, "r2scan_rvv10_gap_without_spin_orbit_coupling_eV": 7.94, "spin_orbit_coupling_included": false, "bare_ionisation_energy_eV": 8.78, "bare_electron_affinity_eV": -0.71}, "film": {"formula": "NdGaO3", "space_group": "Pnma", "lattice_lengths_A": [5.503, 7.708, 5.423], "face": "(100)", "cells_in_the_ending": 1, "outer_planes_before_relaxing": "O₂, NdGa₂O at 1.1 Å, NdO at 1.3 Å, O₂ at 2.3 Å", "on_the_relaxed_bare_face": "each element's outermost atom lies at a depth of 0.0 Å for O, 0.8 Å for Nd and 1.0 Å for Ga", "note": "The lattice lengths are the unstrained crystal's, and the bare levels the strained film's.", "hse06_gap_eV": 5.67, "r2scan_rvv10_gap_without_spin_orbit_coupling_eV": 4.63, "spin_orbit_coupling_included": true, "bare_ionisation_energy_eV": 7.8, "bare_electron_affinity_eV": 2.12}, "fit": "1 cell of NdGaO₃(100) on 2 of CaF₂(110), with [001] along [001], in 41.6 Å² and 130 atoms; the film is strained by +0.1% and −0.4% in the plane and −0.2% along its normal", "values": {"valence_offset_eV": 2.32, "conduction_offset_eV": -1.5, "work_of_separation_J_per_m2": 1.23, "shortest_distance_across_A": 2.28, "interface_dipole_eV": 1.33, "alignment": "straddling (type I), with the lower conduction edge in NdGaO₃ and the higher valence edge in NdGaO₃"}, "standard_errors": {"work_of_separation_J_per_m2": 0.02, "valence_offset_eV": 0.6, "conduction_offset_eV": 0.6, "interface_dipole_eV": 0.74, "shortest_distance_across_A": 0.12}, "definitions": {"valence_offset_eV": "The film's valence edge less the substrate's.", "conduction_offset_eV": "The film's conduction edge less the substrate's.", "work_of_separation_J_per_m2": "The energy to part the interface into two relaxed slabs, with the film still strained.", "shortest_distance_across_A": "The shortest distance between an atom of the substrate and one of the film.", "interface_dipole_eV": "How far joining raises the film's levels against the substrate's, from where a common vacuum level puts them.", "standard_errors": "Rough allowances for tied endings, a field in a slab, charge in r²SCAN's bands or a semimetal's gap on the k-mesh. They aren't statistical, and leave out the method's own error."}, "search": ["the learned potential PET-MAD, with D3's dispersion, relaxed 32 placings of 2 pairs of endings, and has a work of separation of 1.31 J/m² for this one", "CaF₂ ends, before relaxing and in one cell of its face, in CaF₂, CaF₂ at 1.9 Å", "NdGaO₃ ends, before relaxing and in one cell of its face, in O₂, NdGa₂O at 1.1 Å, NdO at 1.3 Å, O₂ at 2.3 Å", "the potential has no spin, and was given La in place of Nd"], "other_endings": ["in the same DFT with NdGaO₃ ending in O, O at 0.4 Å, NdGa₂O at 1.5 Å, NdO at 1.8 Å (the cut goes through a plane of O₂, and leaves it partly filled, with O), which ranks 0.11 J/m² behind: valence offset +3.51 eV, conduction offset −0.31 eV, dipole +2.80 eV and work of separation 1.20 J/m², with a bare ionisation energy of 8.08 eV for NdGaO₃ and Ga–F nearest across (its joined cell's furthest atom, of F, moved 2.31 Å; less sure, for a rearranged joined cell and the start of a reaction or of mixing)", "another pair of endings ties with the first, in this ranking or in the potential's alone, so its values could have come first"], "bonding": "shortest distance across 2.28 Å (O–Ca, the film's atom first); contacts within 1.17 times their covalent radii and 0.7 Å of both atoms' shortest: O–Ca 4.8 per nm² at 2.28 Å, Nd–F 4.8 per nm² at 2.50–2.52 Å", "structure": {"cell_A": [[0.0, 5.427, 0.0], [-7.675, 0.0, 0.0], [0.0, 0.0, 51.2]], "symbols": "Ca F F Ca F F Ca F F Ca F F Ca F F Ca F F Ca F F Ca F F Ca F F Ca F F Ca F F Ca F F Ca F F Ca F F Ca F F Ca F F Ca F F Ca F F Ca F F Ca F F O O Nd O Ga Ga O Nd O O O O Nd O Ga Ga O Nd O O O O Nd O Ga Ga O Nd O O O O Nd O Ga Ga O Nd O O O O Nd O Ga Ga O Nd O O O O Nd O Ga Ga O Nd O O O O Nd O Ga Ga O Nd O O", "substrate_atoms": 60, "positions_from_the_learned_potential_A": [[-1.92, 2.71, 6.81], [-3.83, 4.0, 6.63], [-3.83, 1.43, 6.62], [-3.84, 5.43, 8.48], [-1.92, 1.35, 8.58], [-1.92, 4.08, 8.58], [-1.92, 2.71, 10.5], [-3.84, 4.07, 10.46], [-3.84, 1.35, 10.46], [-3.84, 0.0, 12.39], [-1.92, 1.36, 12.39], [-1.92, 4.07, 12.39], [-1.92, 2.71, 14.31], [-3.84, 4.07, 14.31], [-3.84, 1.36, 14.31], [-3.84, 0.0, 16.23], [-1.92, 1.36, 16.23], [-1.92, 4.07, 16.23], [-1.92, 2.71, 18.15], [-3.84, 4.07, 18.15], [-3.84, 1.36, 18.15], [-3.84, 0.0, 20.04], [-1.92, 1.37, 20.09], [-1.92, 4.09, 20.12], [-1.92, 2.73, 22.02], [-3.89, 4.06, 22.03], [-3.86, 1.36, 21.96], [-3.75, 0.03, 23.81], [-1.92, 1.35, 23.79], [-1.92, 4.07, 23.98], [-5.75, 2.71, 6.81], [-7.67, 4.0, 6.63], [-7.67, 1.43, 6.62], [-7.67, 5.43, 8.48], [-5.75, 1.35, 8.58], [-5.75, 4.08, 8.58], [-5.76, 2.71, 10.5], [-7.67, 4.07, 10.46], [-7.67, 1.35, 10.46], [0.0, 0.0, 12.39], [-5.76, 1.36, 12.39], [-5.76, 4.07, 12.39], [-5.76, 2.71, 14.31], [0.0, 4.07, 14.31], [-7.67, 1.36, 14.31], [-7.67, 0.0, 16.23], [-5.76, 1.36, 16.23], [-5.76, 4.07, 16.23], [-5.76, 2.71, 18.15], [-7.67, 4.07, 18.15], [0.0, 1.36, 18.15], [-7.67, 0.0, 20.04], [-5.76, 1.35, 20.08], [-5.76, 4.06, 20.09], [-5.75, 2.68, 22.0], [-7.61, 4.06, 22.04], [-7.66, 1.37, 21.96], [-0.1, 0.04, 23.81], [-5.76, 1.24, 23.92], [-5.73, 3.89, 24.35], [-3.92, 3.17, 44.58], [-7.6, 3.17, 44.58], [-1.92, 2.29, 43.77], [-5.76, 5.28, 43.77], [-7.61, 4.75, 43.54], [-3.92, 4.75, 43.54], [-1.92, 4.79, 43.62], [-5.76, 2.22, 43.48], [-3.64, 0.98, 42.46], [-0.21, 0.98, 42.45], [-4.08, 3.75, 41.91], [-7.43, 3.75, 41.92], [-1.92, 4.99, 41.05], [-5.76, 1.85, 40.84], [-7.66, 2.18, 40.82], [-3.86, 2.17, 40.82], [-1.92, 2.5, 40.84], [-5.76, 4.87, 40.59], [-3.56, 0.64, 39.63], [-0.27, 0.66, 39.61], [-4.11, 3.31, 39.18], [-7.43, 3.37, 39.18], [-1.92, 2.15, 38.25], [-5.72, 5.24, 38.12], [-0.0, 4.9, 38.03], [-3.84, 4.9, 38.03], [-1.96, 4.55, 37.94], [-5.76, 2.23, 37.81], [-3.57, 1.06, 36.87], [-0.25, 1.0, 36.87], [-4.09, 3.71, 36.44], [-7.4, 3.77, 36.44], [-1.92, 4.94, 35.5], [-5.8, 1.84, 35.37], [-0.0, 2.19, 35.28], [-3.84, 2.19, 35.28], [-1.89, 2.53, 35.19], [-5.76, 4.86, 35.07], [-3.6, 0.66, 34.13], [-0.28, 0.6, 34.13], [-4.11, 3.31, 33.69], [-7.43, 3.37, 33.69], [-1.92, 2.15, 32.75], [-5.72, 5.24, 32.63], [-0.0, 4.9, 32.54], [-3.84, 4.9, 32.54], [-1.96, 4.55, 32.44], [-5.76, 2.23, 32.32], [-3.57, 1.06, 31.38], [-0.25, 1.0, 31.38], [-4.1, 3.74, 30.91], [-7.43, 3.72, 30.93], [-1.93, 4.92, 30.0], [-5.76, 1.85, 29.87], [-7.67, 2.2, 29.68], [-3.85, 2.2, 29.69], [-1.92, 2.53, 29.61], [-5.77, 4.86, 29.55], [-3.59, 0.57, 28.71], [-0.26, 0.57, 28.7], [-4.14, 3.24, 27.96], [-7.38, 3.24, 27.96], [-1.92, 2.11, 27.01], [-5.76, 5.19, 27.1], [-0.04, 4.97, 27.15], [-3.81, 4.97, 27.15], [-1.92, 4.48, 27.02], [-5.76, 2.16, 26.26], [-3.72, 0.97, 25.92], [-0.13, 0.97, 25.92]], "relaxed_positions_A": [[-1.92, 2.71, 6.81], [-3.83, 4.0, 6.63], [-3.83, 1.43, 6.62], [-3.84, 5.43, 8.48], [-1.92, 1.35, 8.58], [-1.92, 4.08, 8.58], [-1.92, 2.71, 10.5], [-3.84, 4.07, 10.46], [-3.84, 1.35, 10.46], [-3.84, 0.0, 12.39], [-1.92, 1.36, 12.39], [-1.92, 4.07, 12.39], [-1.92, 2.71, 14.31], [-3.84, 4.07, 14.31], [-3.84, 1.36, 14.31], [-3.84, 0.0, 16.23], [-1.92, 1.36, 16.23], [-1.92, 4.07, 16.23], [-1.92, 2.71, 18.15], [-3.84, 4.07, 18.15], [-3.84, 1.36, 18.15], [-3.85, 0.01, 20.05], [-1.92, 1.37, 20.06], [-1.92, 4.09, 20.09], [-1.92, 2.75, 22.0], [-3.92, 4.08, 22.01], [-3.88, 1.38, 21.94], [-3.73, 0.05, 23.82], [-1.92, 1.33, 23.69], [-1.92, 4.09, 23.87], [-5.75, 2.71, 6.81], [-7.67, 4.0, 6.63], [-7.67, 1.43, 6.62], [-7.67, 5.43, 8.48], [-5.75, 1.35, 8.58], [-5.75, 4.08, 8.58], [-5.76, 2.71, 10.5], [-7.67, 4.07, 10.46], [-7.67, 1.35, 10.46], [0.0, 0.0, 12.39], [-5.76, 1.36, 12.39], [-5.76, 4.07, 12.39], [-5.76, 2.71, 14.31], [0.0, 4.07, 14.31], [-7.67, 1.36, 14.31], [-7.67, 0.0, 16.23], [-5.76, 1.36, 16.23], [-5.76, 4.07, 16.23], [-5.76, 2.71, 18.15], [-7.67, 4.07, 18.15], [0.0, 1.36, 18.15], [-7.66, 0.01, 20.05], [-5.76, 1.36, 20.05], [-5.76, 4.06, 20.07], [-5.76, 2.69, 22.02], [-7.59, 4.08, 22.01], [-7.64, 1.39, 21.94], [-0.11, 0.05, 23.82], [-5.76, 1.21, 23.92], [-5.74, 3.81, 24.4], [-3.92, 3.16, 44.49], [-7.6, 3.15, 44.49], [-1.92, 2.27, 43.68], [-5.76, 5.26, 43.68], [-7.6, 4.74, 43.45], [-3.91, 4.74, 43.45], [-1.92, 4.77, 43.53], [-5.76, 2.21, 43.39], [-3.63, 0.97, 42.37], [-0.21, 0.97, 42.36], [-4.08, 3.74, 41.82], [-7.43, 3.74, 41.82], [-1.91, 4.98, 40.96], [-5.76, 1.83, 40.75], [-7.66, 2.16, 40.73], [-3.86, 2.16, 40.72], [-1.92, 2.49, 40.74], [-5.75, 4.86, 40.5], [-3.55, 0.62, 39.54], [-0.27, 0.64, 39.52], [-4.11, 3.3, 39.09], [-7.43, 3.36, 39.09], [-1.92, 2.14, 38.15], [-5.72, 5.23, 38.03], [0.0, 4.89, 37.94], [-3.84, 4.89, 37.94], [-1.96, 4.54, 37.84], [-5.75, 2.21, 37.72], [-3.56, 1.04, 36.78], [-0.24, 0.99, 36.78], [-4.08, 3.7, 36.34], [-7.4, 3.76, 36.35], [-1.92, 4.93, 35.41], [-5.79, 1.83, 35.28], [0.0, 2.17, 35.19], [-3.84, 2.17, 35.19], [-1.88, 2.52, 35.1], [-5.76, 4.85, 34.97], [-3.59, 0.65, 34.03], [-0.27, 0.59, 34.03], [-4.11, 3.3, 33.6], [-7.43, 3.36, 33.59], [-1.92, 2.14, 32.66], [-5.72, 5.23, 32.53], [0.0, 4.89, 32.44], [-3.84, 4.89, 32.44], [-1.96, 4.54, 32.35], [-5.75, 2.21, 32.22], [-3.56, 1.04, 31.29], [-0.24, 0.99, 31.29], [-4.14, 3.73, 30.8], [-7.39, 3.71, 30.82], [-1.92, 4.91, 29.99], [-5.76, 1.76, 29.81], [-7.65, 2.16, 29.64], [-3.86, 2.17, 29.64], [-1.91, 2.58, 29.55], [-5.76, 4.83, 29.44], [-3.51, 0.54, 28.64], [-0.33, 0.54, 28.64], [-4.18, 3.22, 27.88], [-7.33, 3.22, 27.89], [-1.92, 2.07, 27.1], [-5.76, 5.25, 27.08], [-0.06, 4.95, 27.09], [-3.78, 4.94, 27.09], [-1.92, 4.38, 26.9], [-5.75, 2.1, 26.25], [-3.68, 0.98, 25.9], [-0.16, 0.98, 25.9]], "largest_force_eV_per_A": 0.031}, "notes_on_the_results": {"warnings": ["In the slab of NdGaO₃, the elements' potentials have shifted from the bulk's by amounts that differ by 0.35 eV, and their mean places its edges."]}, "run_times": ["structure search with the learned potential PET-MAD and D3 (130 atoms): 417 s on 16 vCPUs (AMD EPYC).", "r²SCAN+rVV10 potentials and edges of a bulk crystal in our DFT code, 2 runs (3 to 20 atoms): 6 to 9 s each on 16 vCPUs (AMD EPYC, Intel Xeon).", "HSE06 band edges of a bulk crystal in our DFT code (3 atoms): 5 s on 16 vCPUs (Intel Xeon).", "HSE06 band edges of a bulk crystal in our DFT code (20 atoms): 39 s on 60 vCPUs (Intel Xeon).", "r²SCAN+rVV10 relaxation of a slab in our DFT code, 5 runs (60 to 130 atoms): 76 to 630 s each on 16 vCPUs (Intel Xeon).", "r²SCAN+rVV10 single point of a slab in our DFT code, 5 runs (60 to 130 atoms): 28 to 268 s each on 16 vCPUs (AMD EPYC, Intel Xeon)."]}